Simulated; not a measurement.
{"formula": "La2Cu7Zn3", "space_group": "P2/m", "property": "plasma frequency and Fermi velocity", "method": {"name": "r²SCAN", "program": "The DFT code and BoltzTraP2 26.3.1", "known_error": "In our tests on 28 metals, its plasma frequencies missed the measured ones by 13% in the median and were mostly too high, most of all in the magnets Fe and FeSn, at 1.7 and 2.6 times the measured."}, "notes": ["BoltzTraP2 interpolated the bands from 5784 irreducible k-points. The sums over the Fermi surface are at 300 K, without spin–orbit coupling. The plasma frequency is Drude's, unscreened. All electrons are taken to have one mean free path λ, which isn't calculated. Correlations that make electrons heavier are left out."], "structure": {"cell": {"a": 5.236, "b": 4.104, "c": 9.074, "beta": 90.28}, "sites": [["La", "2m", 0.2505, 0, 0.2475], ["Cu", "1b", 0, 0.5, 0], ["Cu", "1e", 0.5, 0.5, 0], ["Cu", "1f", 0, 0.5, 0.5], ["Cu", "2m", 0.2437, 0, 0.5813], ["Cu", "2m", 0.2504, 0, 0.9201], ["Zn", "1h", 0.5, 0.5, 0.5], ["Zn", "2n", 0.2464, 0.5, 0.7534]], "relaxed_in": "r²SCAN", "starting_structure": "a guess, made by putting other elements into another crystal's structure, and relaxing or resizing it with learned potentials"}, "values": {"plasma_frequency_eV": 4.51, "rms_fermi_velocity_1e5_m_per_s": 4.72, "resistivity_times_mean_free_path_1e-16_ohm_m2": 12.3, "lowest_plasma_frequency_eV": 3.65, "highest_plasma_frequency_eV": 5.63, "resistivity_times_mean_free_path_along_best_axis_1e-16_ohm_m2": 8.72, "resistivity_times_mean_free_path_along_worst_axis_1e-16_ohm_m2": 16.8}, "ground_state": {"method": "r²SCAN", "program": "dft", "energy_above_hull_meV_per_atom": 2, "magnetic_order": "none"}, "notes_on_the_results": {"notes": ["The plasma frequency is 5.63 eV along b, 4.01 at 19° from c and 3.65 at 19° from the normal to the bc plane, with a root mean square of 4.51. On their own k-mesh, these sums have 0.57 states per eV and atom at the Fermi level.", "The resistivity times λ is 8.72 × 10⁻¹⁶ Ω m² along b, 14.6 at 8° from [10−1] and 16.8 at 22° from the normal to the bc plane, with a harmonic mean of 12.3."]}, "run_times": {"this_property": ["r²SCAN single point with band energies, 17 runs (12 atoms, 252 k-points): from 14 s (bands at 110 k-points) to 42 s (bands at 826 k-points) on 16 vCPUs (AMD EPYC), summing to 8.8 min.", "BoltzTraP2, band interpolation and Boltzmann transport, 4 runs (12 atoms, 8 bands): from 4 s (110 irreducible k-points) to 17 s (2,094 irreducible k-points) on 4 vCPUs (AMD EPYC), summing to 32 s.", "BoltzTraP2, band interpolation and Boltzmann transport (12 atoms, 8 bands, 5,784 irreducible k-points): 83 s on 32 vCPUs (Intel Xeon).", "Together these used 3.1 vCPU-hours."]}}